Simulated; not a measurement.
{"material": "P6₃mc MoN(10-11) on Pbca ZnAs(001)", "family": "metals on semiconductors and insulators", "design": {"substrate": "ZnAs", "film": "MoN", "fit": 1}, "method": "One abrupt interface between two stoichiometric slabs in vacuum, at 0 K, with the film strained to the substrate. Indices are on the axes of each space group's standard setting. Each crystal was relaxed beforehand in r²SCAN+rVV10 in VASP. The learned potential PET-MAD ranked its faces and endings, and with D3 chose the arrangement, and but for magnetic metals and some other magnets set the film's thinning and inner displacements and each slab's far face, which DFT holds as they are. r²SCAN+rVV10 in our DFT code (PAW, 480 eV, dipole correction) relaxed up to 6 Å on each side of the interface, and the same atoms of each slab alone, for up to three pairs of endings. The values are those of the pair with the highest work of separation less the cost of its two cuts, which is the potential's less what the bare slabs gain in DFT. Band edges are those of the unstrained bulk crystals in HSE06, plus any spin–orbit shift, lined up by the atoms' potentials in each slab's middle, and followed to the interface along any field there. The spin–orbit shifts of ZnAs are from r²SCAN in VASP.", "check_against_measurements": {"summary": "The barriers were compared with published measurements on 249 pairs, whatever face was measured and with a pair's two barriers related by its measured gap, and were 0.45 eV off for electrons and 0.53 for holes (root mean square), with the largest misses on wide gaps. Their differences between two substrates under one metal beat predicting none, though for electrons only narrowly without the gaps of over 5 eV, but those between two metals on one substrate didn't: they were 0.44 eV off against 0.38, though 70% of those measured at 0.2 eV or more had the right sign. The works were compared with those of 62 pairs, mostly from liquid drops on ceramics or glass and then raised by 28% (the median by which the solid metals' calculated surface energies exceed their liquids' measured surface tensions), and were 0.76 J/m² too high on average, most of all on nitrides, SiC and diamond, and their differences were worse than predicting none (1.04 against 0.54 J/m²). The dipole is unchecked. Where two metals' barriers were calculated to differ by 0.65 eV or more, the measured difference was typically a third of that, so a ranking of metals is the calculation's, and may not hold in real contacts. The 25 electron barriers that were calculated at 0.6 eV or less, with 1.5 eV or more for holes, were 0.5 eV too low on average. About a fifth of the library was added after this comparison: most of its magnets, ordered alloys and semimetals, every crystal of over 24 atoms, and those with Pr, Nd or a noble gas. Eleven electron barriers with those metals, seven of them Cr's, were then 0.77 eV off, or 0.43 without Cr on BN, which was 2.2 eV too low. Three more were stopped unfinished.", "properties": {"electron barrier": {"bar": "missed, with an error in a change of substrate of 0.63 eV, against a bar of 0.40 and 1.31 for predicting no change", "least_change_taken_as_resolved": "0.65 eV"}, "hole barrier": {"bar": "missed, with an error in a change of substrate of 0.80 eV, against a bar of 0.40 and 1.71 for predicting no change", "least_change_taken_as_resolved": "0.8 eV"}}, "failed": {"a barrier's change between two metals on one substrate": "an error of 0.44 eV, against a bar of 0.40 and 0.38 for predicting no change", "work of separation": "an error in a change of 1.04 J/m², against a bar of 0.45 and 0.54 for predicting no change"}}, "known_limit": "Against measurements of liquid metals on crystals with a gap, this method's works of separation did worse than predicting no change. They are those of ideal, clean faces, and can be many times the measured ones, above all on diamond, SiC and nitrides.", "warnings": ["Nothing tests how far the two crystals would react in time, or whether this interface could be grown. Other faces, endings or oxygen contents can give very different values."], "caution": "Some of these results are doubtful; see the notes after them.", "substrate": {"formula": "ZnAs", "space_group": "Pbca", "lattice_lengths_A": [5.661, 7.215, 7.531], "face": "(001)", "cells_in_the_ending": 1, "outer_planes_before_relaxing": "Zn₂As₂, Zn₂As₂ at 1.9 Å", "on_the_relaxed_bare_face": "each element's outermost atom lies at a depth of 0.0 Å for As and 0.6 Å for Zn", "hse06_gap_eV": 0.91, "r2scan_rvv10_gap_without_spin_orbit_coupling_eV": 0.78, "spin_orbit_coupling_included": true, "bare_ionisation_energy_eV": 4.85, "bare_electron_affinity_eV": 3.94}, "film": {"formula": "MoN", "space_group": "P6_3mc", "lattice_lengths_A": [5.733, 5.733, 5.637], "face": "(10-11)", "cells_in_the_ending": 1, "outer_planes_before_relaxing": "N₂, Mo₄N at 0.5 Å, N at 0.7 Å, Mo₄N₂ at 2.1 Å", "on_the_relaxed_bare_face": "each element's outermost atom lies at a depth of 0.0 Å for N and 0.4 Å for Mo", "note": "The lattice lengths are the unstrained crystal's, and the bare levels the strained film's.", "bare_work_function_eV": 3.81}, "fit": "2 cells of MoN(10-11) on 2 of ZnAs(001), with [1-210] along [100], in 81.7 Å² and 224 atoms; the film is strained by −1.3% and −4.0% in the plane and +1.6% along its normal", "values": {"electron_barrier_eV": 0.44, "hole_barrier_eV": 0.47, "work_of_separation_J_per_m2": 1.96, "shortest_distance_across_A": 2.01, "interface_dipole_eV": -0.56}, "standard_errors": {}, "definitions": {"electron_barrier_eV": "The substrate's conduction edge less the Fermi level.", "hole_barrier_eV": "The Fermi level less the substrate's valence edge.", "work_of_separation_J_per_m2": "The energy to part the interface into two relaxed slabs, with the film still strained.", "shortest_distance_across_A": "The shortest distance between an atom of the substrate and one of the film.", "interface_dipole_eV": "How far joining raises the film's levels against the substrate's, from where a common vacuum level puts them."}, "search": ["the learned potential PET-MAD, with D3's dispersion, relaxed 32 placings, and has a work of separation of 2.05 J/m² for this one", "ZnAs ends, before relaxing and in one cell of its face, in Zn₂As₂, Zn₂As₂ at 1.9 Å", "MoN ends, before relaxing and in one cell of its face, in N₂, Mo₄N at 0.5 Å, N at 0.7 Å, Mo₄N₂ at 2.1 Å"], "other_endings": [], "bonding": "shortest distance across 2.01 Å (N–Zn, the film's atom first); contacts within 1.17 times their covalent radii and 0.7 Å of both atoms' shortest: N–Zn 2.4 per nm² at 2.01–2.02 Å, Mo–Zn 4.9 per nm² at 2.62–2.81 Å, Mo–As 9.8 per nm² at 2.72–3.12 Å", "structure": {"cell_A": [[5.661, 0.0, 0.0], [0.0, 14.43, 0.0], [0.0, 0.0, 50.4]], "symbols": "Zn Zn As As As As Zn Zn Zn Zn As As As As Zn Zn Zn Zn As As As As Zn Zn Zn Zn As As As As Zn Zn Zn Zn As As As As Zn Zn Zn Zn As As As As Zn Zn Zn Zn As As As As Zn Zn Zn Zn As As As As Zn Zn Zn Zn As As As As Zn Zn Zn Zn As As As As Zn Zn Zn Zn As As As As Zn Zn Zn Zn As As As As Zn Zn N N Mo Mo Mo Mo N N N N Mo Mo Mo Mo N N N N Mo Mo Mo Mo N N N N Mo Mo Mo Mo N N N N Mo Mo Mo Mo N N N N Mo Mo Mo Mo N N N N Mo Mo Mo Mo N N N N Mo Mo Mo Mo N N N N Mo Mo Mo Mo N N N N Mo Mo Mo Mo N N N N Mo Mo Mo Mo N N N N Mo Mo Mo Mo N N N N Mo Mo Mo Mo N N N N Mo Mo Mo Mo N N N N Mo Mo Mo Mo N N N N Mo Mo Mo Mo N N", "substrate_atoms": 96, "positions_from_the_learned_potential_A": [[2.89, 6.19, 7.62], [5.59, 2.58, 7.62], [3.6, 4.0, 7.07], [4.89, 0.39, 7.07], [2.08, 3.06, 8.73], [0.74, 6.67, 8.73], [3.31, 1.01, 9.04], [5.17, 4.62, 9.03], [0.28, 0.87, 10.71], [2.55, 4.47, 10.71], [4.86, 3.09, 10.98], [3.63, 6.69, 10.98], [0.78, 4.14, 12.49], [2.05, 0.53, 12.49], [5.44, 6.38, 12.73], [3.05, 2.77, 12.73], [2.61, 6.38, 14.48], [0.22, 2.77, 14.48], [3.61, 4.14, 14.73], [4.88, 0.53, 14.73], [2.05, 3.07, 16.25], [0.78, 6.68, 16.25], [3.05, 0.84, 16.49], [5.44, 4.44, 16.49], [0.22, 0.84, 18.25], [2.61, 4.44, 18.25], [4.88, 3.07, 18.49], [3.61, 6.68, 18.49], [0.78, 4.14, 20.02], [2.05, 0.53, 20.02], [5.44, 6.38, 20.26], [3.05, 2.77, 20.26], [2.61, 6.38, 22.02], [0.22, 2.77, 22.02], [3.61, 4.14, 22.26], [4.88, 0.53, 22.26], [2.05, 3.08, 23.77], [0.77, 6.68, 23.79], [3.03, 0.86, 23.98], [5.43, 4.44, 24.02], [0.21, 0.9, 25.72], [2.69, 4.52, 25.62], [5.01, 3.14, 26.13], [3.58, 6.72, 25.99], [0.91, 4.51, 27.4], [2.03, 0.57, 27.57], [5.19, 6.61, 27.82], [3.05, 2.73, 27.56], [2.89, 13.41, 7.62], [5.59, 9.8, 7.62], [3.6, 11.21, 7.07], [4.89, 7.61, 7.07], [2.08, 10.28, 8.73], [0.74, 13.88, 8.73], [3.31, 8.22, 9.04], [5.17, 11.83, 9.03], [0.28, 8.08, 10.71], [2.55, 11.69, 10.71], [4.86, 10.3, 10.98], [3.63, 13.91, 10.98], [0.78, 11.36, 12.49], [2.05, 7.75, 12.49], [5.44, 13.59, 12.73], [3.05, 9.99, 12.73], [2.61, 13.59, 14.48], [0.22, 9.99, 14.48], [3.61, 11.36, 14.73], [4.88, 7.75, 14.73], [2.05, 10.29, 16.25], [0.78, 13.9, 16.25], [3.05, 8.05, 16.49], [5.44, 11.66, 16.49], [0.22, 8.05, 18.25], [2.61, 11.66, 18.25], [4.88, 10.29, 18.49], [3.61, 13.9, 18.49], [0.78, 11.36, 20.02], [2.05, 7.75, 20.02], [5.44, 13.59, 20.26], [3.05, 9.99, 20.26], [2.61, 13.59, 22.02], [0.22, 9.99, 22.02], [3.61, 11.36, 22.26], [4.88, 7.75, 22.26], [2.05, 10.29, 23.76], [0.77, 13.9, 23.79], [3.02, 8.07, 23.98], [5.43, 11.66, 24.02], [0.2, 8.11, 25.71], [2.7, 11.74, 25.61], [5.01, 10.34, 26.12], [3.59, 13.94, 25.99], [0.94, 11.7, 27.39], [2.02, 7.78, 27.57], [5.2, 13.81, 27.83], [3.03, 9.94, 27.54], [2.18, 9.07, 43.33], [5.01, 9.07, 43.3], [0.76, 7.68, 42.87], [4.99, 3.93, 42.89], [2.19, 3.94, 42.88], [3.59, 7.67, 42.85], [2.17, 6.0, 42.8], [5.0, 6.01, 42.85], [0.76, 3.42, 41.43], [3.58, 3.37, 41.4], [3.62, 5.44, 41.3], [4.94, 9.05, 41.13], [2.22, 9.04, 41.18], [0.71, 5.47, 41.27], [0.75, 7.55, 40.81], [3.59, 7.47, 40.73], [2.18, 5.11, 39.66], [4.99, 5.01, 39.58], [0.85, 3.53, 39.2], [2.09, 7.14, 39.15], [5.12, 7.08, 39.17], [3.51, 3.55, 39.15], [4.97, 9.13, 38.88], [2.16, 9.25, 38.97], [3.57, 6.64, 37.71], [0.74, 6.47, 37.59], [0.81, 8.56, 37.45], [4.85, 5.02, 37.34], [2.24, 4.99, 37.46], [3.44, 8.7, 37.33], [0.73, 3.57, 37.08], [3.55, 3.39, 36.95], [5.0, 8.24, 35.87], [2.15, 8.12, 35.75], [3.69, 6.64, 35.48], [2.06, 3.07, 35.41], [5.12, 2.98, 35.46], [0.65, 6.66, 35.37], [4.96, 5.03, 35.11], [2.16, 5.17, 35.22], [0.74, 9.73, 33.96], [3.56, 9.61, 33.83], [0.8, 4.5, 33.68], [2.03, 8.12, 33.63], [5.04, 8.1, 33.68], [3.43, 4.56, 33.64], [3.56, 6.64, 33.26], [0.71, 6.54, 33.17], [4.96, 4.17, 32.11], [2.13, 4.08, 32.04], [0.78, 9.81, 31.69], [4.89, 6.21, 31.56], [2.22, 6.18, 31.59], [0.66, 2.6, 31.65], [2.14, 8.23, 31.42], [4.95, 8.27, 31.42], [0.73, 5.66, 30.16], [3.53, 5.59, 30.04], [3.54, 7.69, 29.87], [1.99, 4.01, 29.89], [5.04, 4.01, 29.93], [0.71, 7.7, 29.93], [3.56, 2.63, 29.53], [3.56, 9.84, 29.49], [5.01, 1.85, 43.33], [2.18, 1.86, 43.3], [3.59, 0.46, 42.87], [2.16, 11.15, 42.89], [5.02, 11.16, 42.88], [0.76, 0.45, 42.85], [5.0, 13.21, 42.8], [2.17, 13.22, 42.85], [3.59, 10.64, 41.43], [0.75, 10.58, 41.4], [0.79, 12.65, 41.3], [2.11, 1.83, 41.13], [5.05, 1.82, 41.18], [3.54, 12.69, 41.27], [3.59, 0.34, 40.81], [0.76, 0.26, 40.73], [5.01, 12.33, 39.66], [2.16, 12.23, 39.58], [3.68, 10.75, 39.2], [4.92, 14.35, 39.15], [2.29, 14.29, 39.17], [0.68, 10.76, 39.15], [2.14, 1.91, 38.88], [4.99, 2.03, 38.97], [0.74, 13.85, 37.71], [3.57, 13.68, 37.59], [3.64, 1.34, 37.45], [2.02, 12.23, 37.34], [5.07, 12.2, 37.46], [0.61, 1.48, 37.33], [3.56, 10.78, 37.08], [0.72, 10.61, 36.95], [2.16, 1.03, 35.87], [4.98, 0.9, 35.75], [0.86, 13.85, 35.48], [4.89, 10.28, 35.41], [2.29, 10.2, 35.46], [3.49, 13.88, 35.37], [2.13, 12.25, 35.11], [4.99, 12.38, 35.22], [3.57, 2.52, 33.94], [0.73, 2.4, 33.86], [3.63, 11.71, 33.67], [4.86, 0.9, 33.62], [2.21, 0.88, 33.68], [0.6, 11.78, 33.65], [0.72, 13.85, 33.24], [3.54, 13.75, 33.19], [2.13, 11.39, 32.11], [4.95, 11.3, 32.03], [3.61, 2.6, 31.65], [2.15, 13.43, 31.55], [4.95, 13.39, 31.58], [3.49, 9.83, 31.6], [4.95, 1.0, 31.38], [2.15, 1.08, 31.45], [3.54, 12.82, 30.07], [0.71, 12.85, 30.12], [0.74, 0.48, 29.92], [5.02, 11.21, 29.93], [2.01, 11.23, 29.91], [3.51, 0.48, 29.88], [0.68, 9.72, 29.6], [0.69, 2.5, 29.57]], "relaxed_positions_A": [[2.89, 6.19, 7.62], [5.59, 2.58, 7.62], [3.6, 4.0, 7.07], [4.89, 0.39, 7.07], [2.08, 3.06, 8.73], [0.74, 6.67, 8.73], [3.31, 1.01, 9.04], [5.17, 4.62, 9.03], [0.28, 0.87, 10.71], [2.55, 4.47, 10.71], [4.86, 3.09, 10.98], [3.63, 6.69, 10.98], [0.78, 4.14, 12.49], [2.05, 0.53, 12.49], [5.44, 6.38, 12.73], [3.05, 2.77, 12.73], [2.61, 6.38, 14.48], [0.22, 2.77, 14.48], [3.61, 4.14, 14.73], [4.88, 0.53, 14.73], [2.05, 3.07, 16.25], [0.78, 6.68, 16.25], [3.05, 0.84, 16.49], [5.44, 4.44, 16.49], [0.22, 0.84, 18.25], [2.61, 4.44, 18.25], [4.88, 3.07, 18.49], [3.61, 6.68, 18.49], [0.78, 4.14, 20.02], [2.05, 0.53, 20.02], [5.44, 6.38, 20.26], [3.05, 2.77, 20.26], [2.61, 6.38, 22.02], [0.22, 2.77, 22.02], [3.61, 4.14, 22.26], [4.88, 0.53, 22.26], [2.04, 3.05, 23.75], [0.77, 6.66, 23.77], [3.03, 0.85, 24.0], [5.42, 4.43, 24.06], [0.21, 0.85, 25.74], [2.7, 4.48, 25.64], [5.02, 3.1, 26.14], [3.59, 6.7, 25.97], [0.93, 4.51, 27.39], [2.04, 0.55, 27.55], [5.18, 6.63, 27.84], [3.05, 2.73, 27.59], [2.89, 13.41, 7.62], [5.59, 9.8, 7.62], [3.6, 11.21, 7.07], [4.89, 7.61, 7.07], [2.08, 10.28, 8.73], [0.74, 13.88, 8.73], [3.31, 8.22, 9.04], [5.17, 11.83, 9.03], [0.28, 8.08, 10.71], [2.55, 11.69, 10.71], [4.86, 10.3, 10.98], [3.63, 13.91, 10.98], [0.78, 11.36, 12.49], [2.05, 7.75, 12.49], [5.44, 13.59, 12.73], [3.05, 9.99, 12.73], [2.61, 13.59, 14.48], [0.22, 9.99, 14.48], [3.61, 11.36, 14.73], [4.88, 7.75, 14.73], [2.05, 10.29, 16.25], [0.78, 13.9, 16.25], [3.05, 8.05, 16.49], [5.44, 11.66, 16.49], [0.22, 8.05, 18.25], [2.61, 11.66, 18.25], [4.88, 10.29, 18.49], [3.61, 13.9, 18.49], [0.78, 11.36, 20.02], [2.05, 7.75, 20.02], [5.44, 13.59, 20.26], [3.05, 9.99, 20.26], [2.61, 13.59, 22.02], [0.22, 9.99, 22.02], [3.61, 11.36, 22.26], [4.88, 7.75, 22.26], [2.04, 10.27, 23.75], [0.77, 13.88, 23.78], [3.04, 8.06, 24.0], [5.42, 11.64, 24.06], [0.22, 8.07, 25.73], [2.71, 11.69, 25.63], [5.03, 10.32, 26.13], [3.6, 13.91, 25.97], [0.95, 11.71, 27.37], [2.01, 7.77, 27.54], [5.16, 13.83, 27.88], [3.04, 9.93, 27.57], [2.16, 9.05, 43.37], [4.99, 9.06, 43.34], [0.74, 7.66, 42.91], [4.98, 3.92, 42.93], [2.17, 3.93, 42.92], [3.57, 7.65, 42.89], [2.15, 5.98, 42.85], [4.99, 6.0, 42.89], [0.74, 3.41, 41.47], [3.57, 3.36, 41.44], [3.6, 5.42, 41.34], [4.92, 9.03, 41.18], [2.2, 9.02, 41.22], [0.69, 5.46, 41.31], [0.74, 7.54, 40.86], [3.57, 7.46, 40.78], [2.16, 5.1, 39.7], [4.97, 5.0, 39.62], [0.83, 3.52, 39.24], [2.07, 7.12, 39.2], [5.1, 7.06, 39.22], [3.49, 3.53, 39.19], [4.96, 9.11, 38.92], [2.14, 9.23, 39.01], [3.56, 6.62, 37.75], [0.72, 6.45, 37.64], [0.79, 8.54, 37.49], [4.83, 5.0, 37.39], [2.22, 4.97, 37.5], [3.42, 8.68, 37.38], [0.71, 3.55, 37.12], [3.53, 3.38, 36.99], [4.98, 8.23, 35.91], [2.13, 8.1, 35.8], [3.67, 6.62, 35.52], [2.04, 3.05, 35.46], [5.1, 2.97, 35.5], [0.64, 6.65, 35.41], [4.94, 5.02, 35.15], [2.14, 5.15, 35.26], [0.73, 9.75, 33.98], [3.55, 9.61, 33.87], [0.77, 4.49, 33.72], [2.01, 8.12, 33.67], [5.03, 8.1, 33.72], [3.41, 4.55, 33.66], [3.56, 6.65, 33.31], [0.7, 6.54, 33.22], [4.94, 4.17, 32.13], [2.12, 4.07, 32.08], [0.8, 9.81, 31.7], [4.88, 6.23, 31.6], [2.24, 6.18, 31.65], [0.65, 2.61, 31.66], [2.13, 8.21, 31.48], [4.94, 8.29, 31.45], [0.74, 5.67, 30.22], [3.53, 5.62, 30.06], [3.55, 7.7, 29.87], [2.0, 4.02, 29.94], [5.01, 4.01, 29.98], [0.68, 7.7, 29.94], [3.55, 2.64, 29.54], [3.54, 9.83, 29.51], [4.99, 1.84, 43.37], [2.16, 1.84, 43.34], [3.57, 0.45, 42.91], [2.14, 11.13, 42.93], [5.0, 11.14, 42.92], [0.74, 0.44, 42.89], [4.98, 13.2, 42.85], [2.16, 13.21, 42.89], [3.57, 10.62, 41.47], [0.74, 10.57, 41.44], [0.77, 12.64, 41.34], [2.09, 1.82, 41.18], [5.03, 1.81, 41.22], [3.52, 12.67, 41.31], [3.57, 0.32, 40.86], [0.74, 0.24, 40.78], [4.99, 12.31, 39.7], [2.14, 12.22, 39.62], [3.66, 10.73, 39.24], [4.9, 14.34, 39.2], [2.27, 14.28, 39.22], [0.66, 10.75, 39.19], [2.13, 1.9, 38.92], [4.97, 2.02, 39.01], [0.72, 13.84, 37.75], [3.55, 13.67, 37.64], [3.63, 1.33, 37.49], [2.0, 12.22, 37.39], [5.06, 12.19, 37.5], [0.59, 1.47, 37.38], [3.54, 10.77, 37.12], [0.7, 10.59, 36.99], [2.15, 1.01, 35.91], [4.96, 0.89, 35.8], [0.84, 13.84, 35.52], [4.87, 10.27, 35.46], [2.27, 10.18, 35.5], [3.47, 13.86, 35.41], [2.11, 12.23, 35.15], [4.97, 12.37, 35.26], [3.56, 2.53, 33.95], [0.72, 2.4, 33.89], [3.61, 11.7, 33.72], [4.85, 0.91, 33.67], [2.19, 0.88, 33.72], [0.58, 11.77, 33.67], [0.71, 13.87, 33.28], [3.53, 13.75, 33.25], [2.13, 11.39, 32.15], [4.95, 11.28, 32.06], [3.6, 2.61, 31.65], [2.19, 13.45, 31.56], [4.92, 13.4, 31.65], [3.47, 9.84, 31.61], [4.93, 1.0, 31.43], [2.13, 1.08, 31.49], [3.54, 12.86, 30.07], [0.7, 12.86, 30.2], [0.73, 0.48, 29.94], [4.98, 11.23, 29.99], [2.02, 11.22, 29.92], [3.5, 0.49, 29.87], [0.67, 9.74, 29.64], [0.66, 2.52, 29.61]], "largest_force_eV_per_A": 0.063}, "notes_on_the_results": {"warnings": ["The comparison with measurements had no search of the whole zone, and took every spin–orbit shift from r²SCAN, so it doesn't test how the edges of ZnAs are found here."]}, "run_times": ["structure search with the learned potential PET-MAD and D3 (224 atoms): 466 s on 16 vCPUs (AMD EPYC).", "r²SCAN+rVV10 potentials and edges of a bulk crystal in our DFT code (16 atoms): 7 s on 16 vCPUs (AMD EPYC).", "HSE06 band edges of a bulk crystal in our DFT code (16 atoms): 13 s on 16 vCPUs (AMD EPYC).", "r²SCAN+rVV10 relaxation of a slab in our DFT code, 3 runs (96 to 224 atoms): 210 to 1,500 s each on 16 vCPUs (AMD EPYC).", "r²SCAN+rVV10 single point of a slab in our DFT code (224 atoms): 347 s on 60 vCPUs (AMD EPYC).", "r²SCAN+rVV10 single point of a slab in our DFT code, 2 runs (96 to 128 atoms): 119 to 135 s each on 16 vCPUs (AMD EPYC).", "HSE06 band edges of ZnAs, at listed points and over the zone, in our DFT code (16 atoms): 15 s on 16 vCPUs (AMD EPYC)."]}